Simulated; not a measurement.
{"material": "Pm-3m Sr₃BiN(100) on I4₁/a AgTcO₄(001)", "family": "junctions of semiconductors and insulators", "design": {"substrate": "AgTcO4", "film": "Sr3BiN", "fit": 1}, "method": "One abrupt interface between two stoichiometric slabs in vacuum, at 0 K, with the film strained to the substrate. Indices are on the axes of each space group's standard setting. Each crystal was relaxed beforehand in r²SCAN+rVV10 in VASP. The learned potential PET-MAD ranked its faces and endings, and with D3 chose the arrangement, and but for magnetic metals and some other magnets set the film's thinning and inner displacements and each slab's far face, which DFT holds as they are. r²SCAN+rVV10 in our DFT code (PAW, 480 eV, dipole correction) relaxed up to 6 Å on each side of the interface, and the same atoms of each slab alone, for up to three pairs of endings. The values are those of the pair with the highest work of separation less the cost of its two cuts, which is the potential's less what the bare slabs gain in DFT. Band edges are those of the unstrained bulk crystals in HSE06, plus any spin–orbit shift, lined up by the atoms' potentials in each slab's middle, and followed to the interface along any field there. The spin–orbit shifts of Sr₃BiN are HSE06's own, on that build. They're how far the whole zone's edges move, against the mean potential, when the coupling is turned on. The spin–orbit shifts of AgTcO₄ are from r²SCAN in VASP.", "check_against_measurements": {"summary": "The valence offsets were compared with published measurements on 103 pairs, whatever face was measured, and the conduction offsets on 40, many of them derived from measured gaps. They were 0.91 and 0.93 eV off (root mean square). Half of the valence offsets were within 0.38 eV, but 19 missed by over 1 eV, and the worst by 3.9 eV. Sorted afterwards, those with a face that is said to be made neutral by a partly filled plane, or with a warning of a field, did no better than predicting no change, and those with a gap of over 6 eV were about 1.2 eV off. The work and the dipole are unchecked. About a fifth of the library was added after this comparison: most of its magnets, ordered alloys and semimetals, every crystal of over 24 atoms, and those with Pr, Nd or a noble gas.", "properties": {"valence offset": {"bar": "missed, with a mean error in a change of 0.92 eV, against a bar of 0.35 and 1.76 for predicting no change", "least_change_taken_as_resolved": "0.95 eV"}, "conduction offset": {"bar": "missed, with a mean error in a change of 0.70 eV, against a bar of 0.35 and 1.42 for predicting no change", "least_change_taken_as_resolved": "0.95 eV"}}}, "known_limit": "Our DFT code often warns that a k-mesh, which is shifted off Γ, lacks the crystal's symmetry. For 107 bulk crystals with that warning, the HSE06 gaps were within 0.1 eV of VASP's. Its effect on the slabs is untested.", "warnings": ["Nothing tests how far the two crystals would react in time, or whether this interface could be grown. Other faces, endings or oxygen contents can give very different values."], "caution": "Some of these results are doubtful; see the notes after them.", "substrate": {"formula": "AgTcO4", "space_group": "I4_1/a", "lattice_lengths_A": [5.227, 5.227, 11.446], "face": "(001)", "cells_in_the_ending": 1, "outer_planes_before_relaxing": "O₂, AgTc at 1.0 Å, O₂ at 1.9 Å, O₂ at 2.9 Å", "on_the_relaxed_bare_face": "each element's outermost atom lies at a depth of 0.0 Å for O, 1.0 Å for Tc and 1.1 Å for Ag", "hse06_gap_eV": 2.5, "r2scan_rvv10_gap_without_spin_orbit_coupling_eV": 1.58, "spin_orbit_coupling_included": true, "bare_ionisation_energy_eV": 7.92, "bare_electron_affinity_eV": 5.42}, "film": {"formula": "Sr3BiN", "space_group": "Pm-3m", "lattice_lengths_A": [5.209, 5.209, 5.209], "face": "(100)", "cells_in_the_ending": 2, "outer_planes_before_relaxing": "Sr₂N, Sr₂Bi₂ at 2.6 Å", "on_the_relaxed_bare_face": "each element's outermost atom lies at a depth of 0.0 Å for Sr, 0.1 Å for N and 2.4 Å for Bi", "note": "The lattice lengths are the unstrained crystal's, and the bare levels the strained film's.", "hse06_gap_eV": 0.58, "r2scan_rvv10_gap_without_spin_orbit_coupling_eV": 0.55, "spin_orbit_coupling_included": true, "bare_ionisation_energy_eV": 2.1, "bare_electron_affinity_eV": 1.53}, "fit": "2 cells of Sr₃BiN(100) on 2 of AgTcO₄(001), with [001] along [100], in 54.6 Å² and 146 atoms; the film is strained by +0.3% and +0.3% in the plane and +0.0% along its normal", "values": {"valence_offset_eV": 2.52, "conduction_offset_eV": 0.59, "work_of_separation_J_per_m2": 1.44, "shortest_distance_across_A": 1.38, "interface_dipole_eV": -3.3, "alignment": "a broken gap (type III), with the lower conduction edge in AgTcO₄ and the higher valence edge in Sr₃BiN"}, "standard_errors": {"valence_offset_eV": 0.2, "conduction_offset_eV": 0.2, "interface_dipole_eV": 0.2}, "definitions": {"valence_offset_eV": "The film's valence edge less the substrate's.", "conduction_offset_eV": "The film's conduction edge less the substrate's.", "work_of_separation_J_per_m2": "The energy to part the interface into two relaxed slabs, with the film still strained.", "shortest_distance_across_A": "The shortest distance between an atom of the substrate and one of the film.", "interface_dipole_eV": "How far joining raises the film's levels against the substrate's, from where a common vacuum level puts them.", "standard_errors": "Rough allowances for tied endings, a field in a slab, charge in r²SCAN's bands or a semimetal's gap on the k-mesh. They aren't statistical, and leave out the method's own error."}, "search": ["the learned potential PET-MAD, with D3's dispersion, relaxed 32 placings, and has a work of separation of 1.51 J/m² for this one", "AgTcO₄ ends, before relaxing and in one cell of its face, in O₂, AgTc at 1.0 Å, O₂ at 1.9 Å, O₂ at 2.9 Å", "Sr₃BiN(100) is made neutral by a partly filled outer plane, and ends, before relaxing and in 2 cells of its face, in Sr₂N, Sr₂Bi₂ at 2.6 Å"], "other_endings": [], "bonding": "shortest distance across 1.38 Å (N–O, the film's atom first); contacts within 1.17 times their covalent radii and 0.7 Å of both atoms' shortest: N–O 1.8 per nm² at 1.38 Å, Sr–O 14.6 per nm² at 2.41–3.02 Å", "structure": {"cell_A": [[5.227, 0.0, 0.0], [0.0, 10.453, 0.0], [0.0, 0.0, 64.0]], "symbols": "O O Ag Tc O O O O Ag Tc O O O O Ag Tc O O O O Ag Tc O O O O Ag Tc O O O O Ag Tc O O O O Ag Tc O O O O Ag Tc O O O O Ag Tc O O O O Ag Tc O O O O Ag Tc O O O O Ag Tc O O O O Ag Tc O O O O Ag Tc O O O O Ag Tc O O O O Ag Tc O O Sr Sr N Sr Bi Sr Bi Sr Sr N Sr Sr N Sr Bi Sr Bi Sr Sr N Sr Sr N Sr Bi Sr Bi Sr Sr N Sr Sr N Sr Bi Sr Bi Sr Sr N Sr Sr N Sr Bi Sr Bi Sr Sr N", "substrate_atoms": 96, "positions_from_the_learned_potential_A": [[3.76, 0.84, 7.31], [1.46, 4.39, 7.31], [5.22, 2.61, 8.39], [2.61, 10.45, 8.26], [1.78, 1.2, 9.2], [3.44, 4.03, 9.21], [0.77, 4.01, 10.29], [4.45, 1.23, 10.3], [2.61, 2.61, 11.17], [5.23, 0.0, 11.23], [4.01, 4.47, 12.2], [1.22, 0.76, 12.19], [1.23, 3.34, 13.18], [4.0, 1.88, 13.18], [2.61, 0.0, 14.15], [0.0, 2.61, 14.15], [4.5, 3.84, 15.11], [0.73, 1.39, 15.11], [3.34, 1.39, 16.04], [1.88, 3.84, 16.04], [0.0, 0.0, 17.01], [2.61, 2.61, 17.01], [1.39, 1.88, 17.97], [3.84, 3.34, 17.97], [3.84, 0.73, 18.9], [1.39, 4.5, 18.9], [0.0, 2.61, 19.87], [2.61, 0.0, 19.87], [1.88, 1.23, 20.84], [3.34, 4.0, 20.84], [0.73, 4.0, 21.77], [4.5, 1.23, 21.77], [2.61, 2.61, 22.73], [0.0, 0.0, 22.73], [4.0, 4.5, 23.7], [1.23, 0.73, 23.7], [1.13, 3.49, 24.67], [4.17, 1.67, 24.82], [2.59, 0.01, 25.7], [0.03, 2.67, 25.69], [4.16, 3.74, 26.6], [1.15, 1.85, 26.83], [3.63, 1.34, 27.72], [1.86, 4.39, 27.74], [0.25, 0.01, 27.91], [2.74, 2.85, 28.1], [1.67, 2.25, 29.56], [3.92, 3.65, 29.38], [3.76, 6.07, 7.31], [1.46, 9.61, 7.31], [5.22, 7.84, 8.39], [2.61, 5.23, 8.26], [1.78, 6.43, 9.2], [3.44, 9.25, 9.21], [0.77, 9.23, 10.29], [4.45, 6.45, 10.3], [2.61, 7.84, 11.17], [5.23, 5.23, 11.23], [4.01, 9.7, 12.2], [1.22, 5.98, 12.19], [1.23, 8.57, 13.18], [4.0, 7.11, 13.18], [2.61, 5.23, 14.15], [0.0, 7.84, 14.15], [4.5, 9.07, 15.11], [0.73, 6.61, 15.11], [3.34, 6.61, 16.04], [1.88, 9.07, 16.04], [0.0, 5.23, 17.01], [2.61, 7.84, 17.01], [1.39, 7.11, 17.97], [3.84, 8.57, 17.97], [3.84, 5.96, 18.9], [1.39, 9.72, 18.9], [0.0, 7.84, 19.87], [2.61, 5.23, 19.87], [1.88, 6.45, 20.84], [3.34, 9.23, 20.84], [0.73, 9.23, 21.77], [4.5, 6.45, 21.77], [2.61, 7.84, 22.73], [0.0, 5.23, 22.73], [4.0, 9.72, 23.7], [1.23, 5.96, 23.7], [1.19, 8.66, 24.79], [3.97, 7.04, 24.65], [2.56, 5.32, 25.6], [5.15, 7.83, 25.63], [4.28, 8.94, 26.64], [0.69, 6.65, 26.64], [3.68, 6.85, 28.89], [1.88, 9.02, 28.17], [5.09, 5.24, 28.23], [2.96, 8.38, 29.36], [2.01, 7.83, 30.75], [4.12, 9.61, 29.81], [1.83, 10.3, 56.57], [4.43, 7.44, 56.69], [1.82, 8.08, 56.6], [1.82, 7.62, 54.17], [4.43, 0.15, 54.25], [1.82, 2.97, 54.09], [4.43, 5.33, 53.94], [1.82, 0.11, 51.67], [4.44, 8.0, 51.57], [1.82, 7.99, 51.51], [1.82, 5.39, 51.44], [4.44, 2.73, 51.57], [1.82, 2.75, 51.64], [1.82, 7.98, 48.96], [4.44, 0.14, 48.96], [1.82, 2.76, 48.96], [4.44, 5.37, 48.96], [1.82, 0.14, 46.36], [4.44, 7.98, 46.36], [1.82, 7.98, 46.36], [1.82, 5.37, 46.36], [4.44, 2.76, 46.36], [1.82, 2.76, 46.36], [1.82, 7.98, 43.75], [4.44, 0.14, 43.75], [1.82, 2.76, 43.75], [4.44, 5.37, 43.75], [1.82, 0.14, 41.14], [4.44, 7.98, 41.14], [1.82, 7.98, 41.14], [1.82, 5.37, 41.14], [4.44, 2.76, 41.14], [1.82, 2.76, 41.14], [1.82, 7.98, 38.54], [4.44, 0.14, 38.54], [1.82, 2.76, 38.54], [4.44, 5.37, 38.54], [1.82, 0.14, 35.99], [4.43, 7.95, 35.87], [1.82, 7.98, 35.94], [1.83, 5.37, 35.8], [4.44, 2.79, 35.92], [1.82, 2.76, 36.01], [1.79, 8.13, 33.21], [4.43, 0.14, 33.66], [1.83, 2.61, 33.31], [4.49, 5.35, 33.36], [2.36, 5.14, 30.47], [4.53, 1.61, 30.53], [1.8, 2.51, 30.92]], "relaxed_positions_A": [[3.76, 0.84, 7.31], [1.46, 4.39, 7.31], [5.22, 2.61, 8.39], [2.61, 10.45, 8.26], [1.78, 1.2, 9.2], [3.44, 4.03, 9.21], [0.77, 4.01, 10.29], [4.45, 1.23, 10.3], [2.61, 2.61, 11.17], [5.23, 0.0, 11.23], [4.01, 4.47, 12.2], [1.22, 0.76, 12.19], [1.23, 3.34, 13.18], [4.0, 1.88, 13.18], [2.61, 0.0, 14.15], [0.0, 2.61, 14.15], [4.5, 3.84, 15.11], [0.73, 1.39, 15.11], [3.34, 1.39, 16.04], [1.88, 3.84, 16.04], [0.0, 0.0, 17.01], [2.61, 2.61, 17.01], [1.39, 1.88, 17.97], [3.84, 3.34, 17.97], [3.84, 0.73, 18.9], [1.39, 4.5, 18.9], [0.0, 2.61, 19.87], [2.61, 0.0, 19.87], [1.88, 1.23, 20.84], [3.34, 4.0, 20.84], [0.73, 4.0, 21.77], [4.5, 1.23, 21.77], [2.61, 2.61, 22.73], [0.0, 0.0, 22.73], [4.0, 4.5, 23.7], [1.23, 0.73, 23.7], [1.15, 3.48, 24.66], [4.13, 1.7, 24.77], [2.62, -0.01, 25.66], [0.02, 2.65, 25.67], [4.2, 3.77, 26.57], [1.18, 1.82, 26.76], [3.7, 1.34, 27.62], [1.89, 4.38, 27.75], [0.28, 0.02, 27.92], [2.77, 2.83, 28.05], [1.72, 2.19, 29.52], [3.97, 3.61, 29.31], [3.76, 6.07, 7.31], [1.46, 9.61, 7.31], [5.22, 7.84, 8.39], [2.61, 5.23, 8.26], [1.78, 6.43, 9.2], [3.44, 9.25, 9.21], [0.77, 9.23, 10.29], [4.45, 6.45, 10.3], [2.61, 7.84, 11.17], [5.23, 5.23, 11.23], [4.01, 9.7, 12.2], [1.22, 5.98, 12.19], [1.23, 8.57, 13.18], [4.0, 7.11, 13.18], [2.61, 5.23, 14.15], [0.0, 7.84, 14.15], [4.5, 9.07, 15.11], [0.73, 6.61, 15.11], [3.34, 6.61, 16.04], [1.88, 9.07, 16.04], [0.0, 5.23, 17.01], [2.61, 7.84, 17.01], [1.39, 7.11, 17.97], [3.84, 8.57, 17.97], [3.84, 5.96, 18.9], [1.39, 9.72, 18.9], [0.0, 7.84, 19.87], [2.61, 5.23, 19.87], [1.88, 6.45, 20.84], [3.34, 9.23, 20.84], [0.73, 9.23, 21.77], [4.5, 6.45, 21.77], [2.61, 7.84, 22.73], [0.0, 5.23, 22.73], [4.0, 9.72, 23.7], [1.23, 5.96, 23.7], [1.2, 8.67, 24.77], [3.96, 7.04, 24.63], [2.56, 5.32, 25.6], [5.16, 7.83, 25.61], [4.3, 8.93, 26.64], [0.71, 6.63, 26.59], [3.7, 6.86, 28.85], [1.89, 9.03, 28.17], [5.13, 5.24, 28.24], [2.97, 8.37, 29.35], [2.03, 7.81, 30.73], [4.12, 9.61, 29.82], [1.81, 10.3, 56.51], [4.42, 7.44, 56.63], [1.8, 8.08, 56.54], [1.8, 7.62, 54.11], [4.42, 0.15, 54.19], [1.81, 2.97, 54.03], [4.42, 5.33, 53.88], [1.81, 0.11, 51.61], [4.42, 8.0, 51.51], [1.81, 7.98, 51.45], [1.81, 5.38, 51.38], [4.42, 2.73, 51.51], [1.81, 2.75, 51.58], [1.81, 7.98, 48.9], [4.42, 0.14, 48.9], [1.81, 2.75, 48.9], [4.42, 5.37, 48.9], [1.81, 0.14, 46.3], [4.42, 7.98, 46.3], [1.81, 7.98, 46.3], [1.81, 5.37, 46.3], [4.42, 2.75, 46.3], [1.81, 2.75, 46.3], [1.81, 7.98, 43.69], [4.42, 0.14, 43.69], [1.81, 2.75, 43.69], [4.42, 5.37, 43.69], [1.81, 0.14, 41.08], [4.42, 7.98, 41.08], [1.81, 7.98, 41.08], [1.81, 5.37, 41.08], [4.42, 2.75, 41.08], [1.81, 2.75, 41.08], [1.81, 7.98, 38.48], [4.42, 0.14, 38.48], [1.81, 2.75, 38.48], [4.42, 5.37, 38.48], [1.81, 0.14, 35.93], [4.41, 7.95, 35.83], [1.8, 7.97, 35.85], [1.81, 5.37, 35.75], [4.43, 2.78, 35.87], [1.81, 2.76, 35.91], [1.76, 8.14, 33.18], [4.42, 0.13, 33.61], [1.82, 2.62, 33.25], [4.46, 5.34, 33.31], [2.39, 5.1, 30.39], [4.53, 1.61, 30.51], [1.82, 2.51, 30.86]], "largest_force_eV_per_A": 0.039}, "notes_on_the_results": {"warnings": ["Sr₃BiN's bare levels, and so the dipole, are those of its partly filled plane, and may be far from a real surface's. So may the line-up, where the crystals hardly bond.", "In r²SCAN's narrower gaps the two crystals' bands overlap, so charge that passes between them may make the offsets too small.", "The joined cell has rearranged, moving an atom of O in AgTcO₄ by 1.6 Å, and another search could end elsewhere.", "The comparison with measurements had no search of the whole zone, and took every spin–orbit shift from r²SCAN, so it doesn't test how the edges of Sr₃BiN are found here."]}, "run_times": ["structure search with the learned potential PET-MAD and D3 (146 atoms): 562 s on 16 vCPUs (AMD EPYC).", "r²SCAN+rVV10 potentials and edges of a bulk crystal in our DFT code, 2 runs (5 to 12 atoms): 5 to 7 s each on 16 vCPUs (AMD EPYC).", "HSE06 band edges of a bulk crystal in our DFT code, 2 runs (5 to 12 atoms): 6 to 22 s each on 16 vCPUs (AMD EPYC, Intel Xeon).", "r²SCAN+rVV10 relaxation of a slab in our DFT code, 3 runs (50 to 146 atoms): 101 to 428 s each on 16 vCPUs (AMD EPYC, Intel Xeon).", "r²SCAN+rVV10 single point of a slab in our DFT code, 3 runs (50 to 146 atoms): 32 to 181 s each on 16 vCPUs (AMD EPYC, Intel Xeon).", "HSE06 band edges of AgTcO₄, at listed points and over the zone, in our DFT code (12 atoms): 28 s on 16 vCPUs (Intel Xeon).", "HSE06 band edges of Sr₃BiN, at listed points and over the zone, in our DFT code (5 atoms): 8 s on 16 vCPUs (AMD EPYC).", "HSE06 band edges of Sr₃BiN over the zone, without and with spin–orbit coupling, each started from r²SCAN, in our DFT code (5 atoms): 65 s on 16 vCPUs (Intel Xeon)."]}